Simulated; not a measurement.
{"material": "amorphous As₅₇Te₃₈.₇Se₄.₃", "family": "chalcogenide glasses", "design": {"Ge": 0, "As": 57, "Sb": 0, "Si": 0, "Ga": 0, "chalcogens": {"Te": 90, "Se": 10}}, "nominal_atomic_percent": {"As": 57, "Te": 38.7, "Se": 4.3}, "method": "One small cell of this glass, which a learned potential quenched from the melt. r²SCAN-D3 in the DFT code relaxed the atoms without spin, in a cell whose volume the potential had set, and HSE06 was run on the result. A gap lies between a cell's highest filled and lowest empty levels at Γ. The gap without tail states leaves about four orbitals per hundred atoms out of each band. The formation energy is from the elements' crystals, with no correction. The quench is many orders of magnitude faster than any real melt's, and the glass has no hydrogen or pores, so a deposited film may be denser or lighter. This composition may crystallise or unmix when it is really melted. In tests r²SCAN-D3 lowered the potential's resting cells by 20 to 75 meV/atom, so the potential's structures are approximate.", "check_against_measurements": "None of these values has been checked against measurements.", "atoms_in_the_cell": {"As": 46, "Se": 3, "Te": 32}, "shows_crystalline_order": false, "formation_energy_ev_per_atom": 0.114, "r2scan_gap_ev": 0.447, "r2scan_gap_without_tail_states_ev": 1.062, "hse06_gap_ev": 0.72, "hse06_gap_without_tail_states_ev": 1.398, "relaxation": {"converged": true, "steps": 19, "energy_change_ev": -2.775, "largest_force_left_ev_per_angstrom": 0.063}, "structure_from_the_learned_potential": {"cubic_cell_side_angstrom": 13.569, "positions_angstrom": {"As": [[4.861, 4.728, 7.625], [3.574, 5.449, 10.853], [0.978, 10.682, 0.251], [13.53, 9.87, 5.39], [0.46, 9.725, 11.561], [12.041, 4.981, 9.868], [4.029, 6.187, 2.835], [11.883, 3.89, 7.636], [3.77, 12.114, 2.917], [11.285, 0.534, 3.34], [1.35, 12.753, 2.806], [1.59, 0.648, 0.819], [2.372, 12.482, 12.772], [1.098, 5.732, 7.631], [1.36, 7.142, 0.957], [9.533, 10.325, 4.217], [0.082, 7.847, 8.51], [9.852, 6.805, 4.091], [7.409, 1.367, 11.077], [9.728, 13.24, 1.575], [3.349, 8.09, 6.33], [9.607, 2.956, 8.305], [13.318, 1.962, 8.4], [4.478, 7.618, 11.698], [9.519, 4.437, 4.862], [1.598, 9.496, 7.391], [1.595, 6.651, 5.378], [11.092, 2.862, 2.472], [8.929, 10.245, 8.923], [2.904, 4.732, 4.495], [5.661, 4.431, 9.965], [11.379, 5.958, 2.315], [7.515, 9.61, 2.93], [8.216, 12.331, 4.964], [4.48, 0.745, 8.422], [10.658, 10.979, 2.06], [7.551, 4.098, 3.36], [11.933, 2.674, 0.117], [7.133, 6.469, 10.014], [8.164, 0.625, 8.834], [12.805, 11.651, 8.557], [2.895, 9.193, 0.701], [5.353, 8.179, 9.461], [3.379, 6.526, 8.463], [7.758, 7.109, 2.772], [8.807, 3.055, 1.474]], "Se": [[6.671, 6.885, 12.365], [6.517, 1.582, 7.415], [12.68, 11.975, 6.163]], "Te": [[8.27, 12.643, 12.065], [12.729, 8.251, 1.91], [1.562, 12.846, 9.127], [6.856, 10.736, 10.497], [11.511, 0.263, 9.331], [9.785, 0.997, 5.406], [3.2, 10.593, 9.396], [3.017, 2.873, 7.731], [8.885, 9.59, 0.709], [3.14, 9.585, 3.271], [5.93, 6.672, 4.651], [5.856, 2.321, 4.362], [4.778, 1.147, 11.052], [0.266, 3.22, 10.675], [10.189, 8.404, 10.34], [6.128, 10.757, 6.168], [0.599, 7.145, 11.994], [7.318, 13.004, 2.594], [0.683, 3.929, 0.529], [8.433, 5.075, 7.176], [4.668, 11.709, 0.124], [7.894, 8.724, 7.014], [1.673, 0.966, 4.721], [11.467, 10.338, 11.843], [9.789, 3.921, 10.739], [5.003, 4.561, 0.933], [0.678, 3.73, 3.358], [11.903, 8.185, 6.585], [12.673, 0.159, 0.001], [4.459, 2.062, 1.931], [9.537, 5.434, 0.475], [3.696, 12.742, 5.651]]}}, "structure_relaxed_by_dft": {"cubic_cell_side_angstrom": 13.569, "positions_angstrom": {"As": [[5.198, 4.603, 7.624], [3.647, 5.786, 10.643], [0.869, 10.65, 0.219], [13.367, 9.412, 5.582], [0.264, 9.777, 11.522], [12.019, 4.935, 9.828], [3.814, 6.233, 2.934], [12.547, 3.887, 7.601], [3.661, 12.007, 3.086], [11.531, 0.4, 2.809], [1.282, 12.759, 3.007], [1.536, 0.612, 1.005], [2.328, 12.499, 12.948], [1.062, 5.431, 7.645], [1.068, 7.151, 1.062], [9.549, 10.469, 4.103], [13.461, 7.416, 8.587], [9.608, 6.903, 4.244], [7.55, 1.266, 11.27], [9.784, 13.158, 1.213], [3.003, 7.921, 6.339], [9.742, 2.607, 8.151], [0.111, 1.905, 8.653], [4.573, 7.944, 11.486], [9.49, 4.437, 4.81], [1.306, 9.197, 7.573], [1.349, 6.348, 5.379], [11.278, 2.784, 2.306], [9.102, 10.548, 8.497], [2.848, 4.553, 4.489], [5.787, 4.637, 10.06], [11.304, 6.053, 2.591], [7.439, 9.752, 2.942], [8.432, 12.562, 4.864], [4.468, 0.863, 8.72], [10.617, 10.977, 1.875], [7.62, 4.167, 3.21], [12.01, 2.758, 13.501], [7.322, 6.609, 10.031], [8.103, 0.66, 8.882], [12.699, 11.514, 8.488], [2.656, 9.03, 0.719], [5.677, 8.306, 9.215], [3.966, 6.652, 8.308], [7.539, 7.277, 2.859], [8.965, 3.068, 1.379]], "Se": [[6.697, 7.139, 12.306], [6.415, 1.743, 7.618], [12.609, 11.653, 6.116]], "Te": [[7.963, 12.347, 11.964], [12.462, 8.301, 2.019], [1.895, 12.496, 9.033], [6.725, 11.421, 9.496], [11.716, 0.232, 9.294], [10.316, 0.759, 5.125], [3.3, 10.502, 10.283], [3.065, 2.937, 7.894], [8.812, 9.542, 0.657], [2.924, 9.503, 3.284], [5.799, 6.673, 4.733], [5.869, 2.445, 4.222], [4.928, 1.376, 11.31], [0.58, 3.655, 10.731], [9.899, 8.825, 10.318], [5.72, 10.726, 6.54], [0.338, 7.209, 12.072], [7.597, 13.376, 2.523], [0.761, 3.889, 0.233], [8.48, 4.771, 7.184], [4.565, 11.981, 0.596], [7.845, 8.894, 6.83], [1.819, 1.029, 4.851], [11.29, 10.647, 11.835], [10.027, 3.368, 10.601], [4.822, 4.887, 0.952], [0.707, 3.527, 3.291], [11.597, 7.781, 6.748], [12.844, 0.227, 13.332], [4.733, 2.215, 1.727], [9.783, 5.428, 0.471], [2.854, 12.215, 6.387]]}}, "run_times": ["a learned potential's quench at 0.5 K/ps in LAMMPS, 4 melts to a run, 4 runs (400 atoms): 6,192 to 6,253 s each on 4 vCPUs (AMD EPYC).", "a learned potential's quench of 6 small cells in LAMMPS (80 atoms): 255 s on 4 vCPUs (Intel Xeon).", "r²SCAN-D3 relaxation, 6 runs (80 to 81 atoms): 163 to 577 s each on 16 vCPUs (AMD EPYC, Intel Xeon).", "r²SCAN-D3 single point, 6 runs (80 to 81 atoms): 10 to 24 s each on 16 vCPUs (AMD EPYC).", "HSE06 single point, 6 runs (80 to 81 atoms): 35 to 74 s each on 16 vCPUs (AMD EPYC, Intel Xeon)."]}